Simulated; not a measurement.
{"series": "Pairs of F on a site of O with a defect on a site of Ge in quartz-type GeO2, at the charge 0", "what_changes": "the partner", "about": "These values are gathered from the members' own records, and the series may have further members that aren't given here. A pair of members is compared in the methods that have both. The methods disagree on it if two put it in opposite orders, each by more than any stated margin, and it's otherwise too close to tell if one is within that margin. Signs are counted likewise. A percentage is null where the mean size is within the margin. Agreement between methods doesn't show that they're right.", "quantities": [{"quantity": "the relaxation volume, in Å³", "methods_and_checks": ["Plane-wave PAW DFT, from supercells' stresses, with each method on its own lattice. Against measurements, and as a share of their mean size, HSE06 missed the volumes of 12 dopants in Si, Ge, GaAs and diamond by 20% on average, the pressure shifts of 16 levels in Si, Ge, GaAs and InP by 19%, and the traceless dipoles of 6 defects in Si and diamond by 26%, with every clear sign right. Most of those levels' shifts are largely the band's own. No other host was checked, and so no oxide or nitride."], "members": [{"member": "Al on a site of Ge", "HSE06": 5.0, "DD-r²SCAN": 4.3, "r²SCAN": 3.9, "HSEsol": 4.5}, {"member": "Y on a site of Ge", "HSE06": 23.7, "DD-r²SCAN": 20.0, "r²SCAN": 17.0}, {"member": "a vacancy of Ge", "HSE06": -11.2, "DD-r²SCAN": -13.2, "r²SCAN": -13.0}], "agreement": {"margin": 0.7, "all methods": {"on_each_member's_sign": {"agree": 3, "disagree": 0}, "on_each_pair's_order": {"agree": 3, "disagree": 0}}, "DD-r²SCAN against HSE06": {"on_each_member's_sign": {"agree": 3, "disagree": 0}, "on_each_pair's_order": {"agree": 3, "disagree": 0}, "mean_difference": -2.13, "mean_absolute_difference_as_percent_of_the_mean_size": 16.0, "mean_absolute_difference_in_changes_between_members_as_percent_of_their_mean_size": 8.6}, "r²SCAN against HSE06": {"on_each_member's_sign": {"agree": 3, "disagree": 0}, "on_each_pair's_order": {"agree": 3, "disagree": 0}, "mean_difference": -3.2, "mean_absolute_difference_as_percent_of_the_mean_size": 24.1, "mean_absolute_difference_in_changes_between_members_as_percent_of_their_mean_size": 16.0}}}]}